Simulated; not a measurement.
{"material": "Pm-3m NiAl(110) on P4₂/mnm SnO₂(100)", "family": "metals on semiconductors and insulators", "design": {"substrate": "SnO2", "film": "NiAl", "fit": 1}, "method": "One abrupt interface between two stoichiometric slabs in vacuum, at 0 K, with the film strained to the substrate. Indices are on the axes of each space group's standard setting. Each crystal was relaxed beforehand in r²SCAN+rVV10 in VASP. The learned potential PET-MAD ranked its faces and endings, and with D3 chose the arrangement, and but for magnetic metals and some other magnets set the film's thinning and inner displacements and each slab's far face, which DFT holds as they are. r²SCAN+rVV10 in our DFT code (PAW, 480 eV, dipole correction) relaxed up to 6 Å on each side of the interface, and the same atoms of each slab alone, for up to three pairs of endings. The values are those of the pair with the highest work of separation less the cost of its two cuts, which is the potential's less what the bare slabs gain in DFT. Band edges are those of the unstrained bulk crystals in HSE06, plus any spin–orbit shift from r²SCAN in VASP, lined up by the atoms' potentials in each slab's middle, and followed to the interface along any field there.", "check_against_measurements": {"summary": "The barriers were compared with published measurements on 249 pairs, whatever face was measured and with a pair's two barriers related by its measured gap, and were 0.45 eV off for electrons and 0.53 for holes (root mean square), with the largest misses on wide gaps. Their differences between two substrates under one metal beat predicting none, though for electrons only narrowly without the gaps of over 5 eV, but those between two metals on one substrate didn't: they were 0.44 eV off against 0.38, though 70% of those measured at 0.2 eV or more had the right sign. The works were compared with those of 62 pairs, mostly from liquid drops on ceramics or glass and then raised by 28% (the median by which the solid metals' calculated surface energies exceed their liquids' measured surface tensions), and were 0.76 J/m² too high on average, most of all on nitrides, SiC and diamond, and their differences were worse than predicting none (1.04 against 0.54 J/m²). The dipole is unchecked. Where two metals' barriers were calculated to differ by 0.65 eV or more, the measured difference was typically a third of that, so a ranking of metals is the calculation's, and may not hold in real contacts. The 25 electron barriers that were calculated at 0.6 eV or less, with 1.5 eV or more for holes, were 0.5 eV too low on average. About a fifth of the library was added after this comparison: most of its magnets, ordered alloys and semimetals, every crystal of over 24 atoms, and those with Pr, Nd or a noble gas. Eleven electron barriers with those metals, seven of them Cr's, were then 0.77 eV off, or 0.43 without Cr on BN, which was 2.2 eV too low. Three more were stopped unfinished.", "properties": {"electron barrier": {"bar": "missed, with an error in a change of substrate of 0.63 eV, against a bar of 0.40 and 1.31 for predicting no change", "least_change_taken_as_resolved": "0.65 eV"}, "hole barrier": {"bar": "missed, with an error in a change of substrate of 0.80 eV, against a bar of 0.40 and 1.71 for predicting no change", "least_change_taken_as_resolved": "0.8 eV"}}, "failed": {"a barrier's change between two metals on one substrate": "an error of 0.44 eV, against a bar of 0.40 and 0.38 for predicting no change", "work of separation": "an error in a change of 1.04 J/m², against a bar of 0.45 and 0.54 for predicting no change"}}, "known_limit": "Against measurements of liquid metals on crystals with a gap, this method's works of separation did worse than predicting no change. They are those of ideal, clean faces, and can be many times the measured ones, above all on diamond, SiC and nitrides.", "warnings": ["Nothing tests how far the two crystals would react in time, or whether this interface could be grown. Other faces, endings or oxygen contents can give very different values."], "caution": "Some of these results are doubtful; see the notes after them.", "substrate": {"formula": "SnO2", "space_group": "P4_2/mnm", "lattice_lengths_A": [4.752, 4.752, 3.205], "face": "(100)", "cells_in_the_ending": 1, "outer_planes_before_relaxing": "O, Sn at 0.9 Å, O at 1.8 Å, O at 2.4 Å", "on_the_relaxed_bare_face": "each element's outermost atom lies at a depth of 0.0 Å for O and 1.0 Å for Sn", "hse06_gap_eV": 2.85, "r2scan_rvv10_gap_without_spin_orbit_coupling_eV": 1.75, "spin_orbit_coupling_included": true, "bare_ionisation_energy_eV": 9.28, "bare_electron_affinity_eV": 6.43}, "film": {"formula": "NiAl", "space_group": "Pm-3m", "lattice_lengths_A": [2.857, 2.857, 2.857], "face": "(110)", "cells_in_the_ending": 1, "outer_planes_before_relaxing": "NiAl, NiAl at 2.0 Å", "on_the_relaxed_bare_face": "each element's outermost atom lies at a depth of 0.0 Å for Al and 0.2 Å for Ni", "note": "The lattice lengths are the unstrained crystal's, and the bare levels the strained film's.", "bare_work_function_eV": 4.87}, "fit": "4 cells of NiAl(110) on 3 of SnO₂(100), with [001] along [01-1], in 45.7 Å² and 120 atoms; the film is strained by +1.8% and −2.9% in the plane and +0.2% along its normal", "values": {"electron_barrier_eV": -0.6, "hole_barrier_eV": 3.46, "work_of_separation_J_per_m2": 2.16, "shortest_distance_across_A": 1.8, "interface_dipole_eV": -0.95}, "standard_errors": {"electron_barrier_eV": 0.6, "hole_barrier_eV": 0.6, "interface_dipole_eV": 0.6}, "definitions": {"electron_barrier_eV": "The substrate's conduction edge less the Fermi level.", "hole_barrier_eV": "The Fermi level less the substrate's valence edge.", "work_of_separation_J_per_m2": "The energy to part the interface into two relaxed slabs, with the film still strained.", "shortest_distance_across_A": "The shortest distance between an atom of the substrate and one of the film.", "interface_dipole_eV": "How far joining raises the film's levels against the substrate's, from where a common vacuum level puts them.", "standard_errors": "Rough allowances for tied endings, a field in a slab, charge in r²SCAN's bands or a semimetal's gap on the k-mesh. They aren't statistical, and leave out the method's own error."}, "search": ["the learned potential PET-MAD, with D3's dispersion, relaxed 32 placings, and has a work of separation of 2.36 J/m² for this one", "SnO₂ ends, before relaxing and in one cell of its face, in O, Sn at 0.9 Å, O at 1.8 Å, O at 2.4 Å", "NiAl ends, before relaxing and in one cell of its face, in NiAl, NiAl at 2.0 Å"], "other_endings": [], "bonding": "shortest distance across 1.80 Å (Al–O, the film's atom first); contacts within 1.17 times their covalent radii and 0.7 Å of both atoms' shortest: Al–O 13.1 per nm² at 1.80–1.91 Å, Ni–O 8.8 per nm² at 1.94–2.04 Å, Ni–Sn 2.2 per nm² at 2.60 Å", "structure": {"cell_A": [[3.205, 4.752, 0.0], [-6.41, 4.752, 0.0], [0.0, 0.0, 44.8]], "symbols": "O Sn O O Sn O O Sn O O Sn O O Sn O O Sn O O Sn O O Sn O O Sn O O Sn O O Sn O O Sn O O Sn O O Sn O O Sn O O Sn O O Sn O O Sn O O Sn O O Sn O O Sn O O Sn O O Sn O O Sn O Ni Al Ni Al Ni Al Ni Al Ni Al Ni Al Ni Al Ni Al Ni Al Ni Al Ni Al Ni Al Ni Al Ni Al Ni Al Ni Al Ni Al Ni Al Ni Al Ni Al Ni Al Ni Al Ni Al Ni Al", "substrate_atoms": 72, "positions_from_the_learned_potential_A": [[-3.21, 6.48, 7.26], [-1.6, 7.07, 8.3], [-3.2, 8.18, 9.16], [-1.6, 5.72, 9.81], [-3.21, 4.76, 10.7], [-4.81, 3.82, 11.61], [-3.2, 6.2, 12.16], [-1.6, 7.13, 13.07], [-3.2, 8.05, 13.99], [-1.6, 5.68, 14.52], [-3.2, 4.75, 15.45], [-4.81, 3.83, 16.37], [-3.2, 6.2, 16.9], [-1.6, 7.13, 17.82], [-3.2, 8.05, 18.75], [-1.6, 5.68, 19.28], [-3.2, 4.75, 20.2], [-4.8, 3.87, 21.19], [-3.24, 6.24, 21.64], [-1.63, 7.1, 22.53], [-3.19, 7.95, 23.64], [-1.68, 5.48, 23.83], [-3.2, 4.64, 24.89], [-2.05, 6.89, 26.3], [-0.0, 1.73, 7.26], [-4.81, 7.07, 8.3], [0.0, 3.43, 9.16], [-4.81, 5.72, 9.81], [-0.0, 0.01, 10.7], [1.6, 3.82, 11.61], [0.0, 1.45, 12.16], [1.6, 2.38, 13.07], [0.0, 3.3, 13.99], [-4.81, 5.68, 14.52], [0.0, 0.0, 15.45], [1.6, 3.83, 16.37], [-0.0, 1.45, 16.9], [1.6, 2.38, 17.82], [0.0, 3.3, 18.75], [-4.81, 5.68, 19.28], [0.0, 0.0, 20.2], [1.61, 3.88, 21.19], [0.03, 1.49, 21.65], [1.6, 2.39, 22.6], [0.01, 3.26, 23.6], [-4.81, 5.59, 24.02], [0.0, 0.01, 25.0], [1.57, 2.46, 26.62], [-0.0, 6.48, 7.26], [-1.6, 2.32, 8.3], [-3.2, 3.43, 9.16], [1.6, 5.72, 9.81], [-0.0, 4.76, 10.7], [-1.6, 3.82, 11.61], [0.0, 6.2, 12.16], [-1.6, 2.38, 13.07], [-3.2, 3.3, 13.99], [1.6, 5.68, 14.52], [-0.0, 4.75, 15.45], [-1.6, 3.83, 16.37], [0.0, 6.2, 16.9], [-1.6, 2.38, 17.82], [-3.2, 3.3, 18.75], [1.6, 5.68, 19.28], [-0.0, 4.75, 20.2], [-1.61, 3.88, 21.18], [0.01, 6.21, 21.65], [-1.58, 2.37, 22.54], [-3.23, 3.06, 23.63], [1.68, 5.59, 23.93], [-0.02, 4.93, 24.83], [-1.23, 2.77, 26.26], [0.76, 4.84, 37.38], [-3.25, 2.47, 37.54], [-0.85, 6.03, 35.41], [-1.65, 1.28, 35.46], [0.76, 4.84, 33.44], [-3.25, 2.47, 33.43], [-0.85, 6.04, 31.38], [-1.66, 1.28, 31.41], [0.72, 4.83, 29.27], [-3.25, 2.46, 29.34], [-0.72, 5.77, 27.3], [-1.67, 1.41, 27.34], [-2.45, 7.22, 37.38], [-0.04, 0.09, 37.54], [2.36, 3.66, 35.41], [-4.85, 3.66, 35.46], [-2.45, 7.22, 33.44], [-0.04, 0.09, 33.43], [2.36, 3.64, 31.47], [-4.83, 3.66, 31.42], [-2.48, 7.23, 29.46], [-0.04, 0.08, 29.55], [2.45, 3.97, 27.49], [-1.6, 8.28, 27.34], [-0.84, 2.47, 37.38], [-1.65, 4.85, 37.54], [-2.45, 3.66, 35.41], [-0.04, 3.66, 35.46], [-0.84, 2.47, 33.44], [-1.65, 4.84, 33.43], [-2.44, 3.65, 31.38], [-0.04, 3.68, 31.42], [-0.8, 2.47, 29.45], [-1.64, 4.85, 29.36], [-2.54, 3.9, 27.32], [0.1, 3.44, 27.27], [-4.05, 4.84, 37.38], [1.56, 2.47, 37.54], [0.76, 1.28, 35.41], [-3.25, 6.03, 35.46], [-4.05, 4.84, 33.44], [1.56, 2.47, 33.43], [0.76, 1.29, 31.47], [-3.25, 6.01, 31.42], [-4.0, 4.84, 29.29], [1.56, 2.47, 29.46], [-5.73, 5.74, 27.56], [-3.38, 6.24, 27.31]], "relaxed_positions_A": [[-3.21, 6.48, 7.26], [-1.6, 7.07, 8.3], [-3.2, 8.18, 9.16], [-1.6, 5.72, 9.81], [-3.21, 4.76, 10.7], [-4.81, 3.82, 11.61], [-3.2, 6.2, 12.16], [-1.6, 7.13, 13.07], [-3.2, 8.05, 13.99], [-1.6, 5.68, 14.52], [-3.2, 4.75, 15.45], [-4.81, 3.83, 16.37], [-3.2, 6.2, 16.9], [-1.6, 7.13, 17.82], [-3.2, 8.05, 18.75], [-1.6, 5.68, 19.28], [-3.2, 4.75, 20.2], [-4.81, 3.85, 21.16], [-3.23, 6.22, 21.63], [-1.63, 7.11, 22.54], [-3.2, 7.98, 23.61], [-1.67, 5.51, 23.85], [-3.21, 4.68, 24.91], [-2.06, 6.94, 26.34], [-0.0, 1.73, 7.26], [-4.81, 7.07, 8.3], [0.0, 3.43, 9.16], [-4.81, 5.72, 9.81], [-0.0, 0.01, 10.7], [1.6, 3.82, 11.61], [0.0, 1.45, 12.16], [1.6, 2.38, 13.07], [0.0, 3.3, 13.99], [-4.81, 5.68, 14.52], [0.0, 0.0, 15.45], [1.6, 3.83, 16.37], [0.0, 1.45, 16.9], [1.6, 2.38, 17.82], [0.0, 3.3, 18.75], [-4.81, 5.68, 19.28], [0.0, 0.0, 20.2], [1.61, 3.86, 21.16], [0.02, 1.47, 21.63], [1.6, 2.38, 22.59], [0.0, 3.26, 23.56], [-4.83, 5.61, 24.03], [-0.01, 0.01, 25.03], [1.57, 2.46, 26.71], [-0.0, 6.48, 7.26], [-1.6, 2.32, 8.3], [-3.2, 3.43, 9.16], [1.6, 5.72, 9.81], [-0.0, 4.76, 10.7], [-1.6, 3.82, 11.61], [0.0, 6.2, 12.16], [-1.6, 2.38, 13.07], [-3.2, 3.3, 13.99], [1.6, 5.68, 14.52], [0.0, 4.75, 15.45], [-1.6, 3.83, 16.37], [0.0, 6.2, 16.9], [-1.6, 2.38, 17.82], [-3.2, 3.3, 18.75], [1.6, 5.68, 19.28], [0.0, 4.75, 20.2], [-1.61, 3.85, 21.15], [0.0, 6.21, 21.64], [-1.58, 2.37, 22.55], [-3.23, 3.13, 23.59], [1.66, 5.61, 23.95], [-0.03, 4.88, 24.87], [-1.2, 2.76, 26.31], [0.77, 4.84, 37.49], [-3.23, 2.46, 37.65], [-0.83, 6.02, 35.52], [-1.63, 1.27, 35.57], [0.77, 4.84, 33.55], [-3.23, 2.46, 33.54], [-0.84, 6.03, 31.45], [-1.65, 1.27, 31.5], [0.74, 4.84, 29.35], [-3.23, 2.47, 29.4], [-0.74, 5.79, 27.33], [-1.67, 1.44, 27.44], [-2.43, 7.21, 37.49], [-0.03, 0.09, 37.65], [2.37, 3.65, 35.52], [-4.84, 3.65, 35.57], [-2.43, 7.21, 33.55], [-0.03, 0.08, 33.54], [2.38, 3.64, 31.57], [-4.81, 3.65, 31.51], [-2.48, 7.23, 29.55], [-0.04, 0.07, 29.64], [2.45, 3.98, 27.54], [-1.59, 8.27, 27.46], [-0.83, 2.46, 37.49], [-1.63, 4.84, 37.65], [-2.43, 3.65, 35.52], [-0.03, 3.65, 35.57], [-0.83, 2.46, 33.55], [-1.63, 4.84, 33.54], [-2.42, 3.64, 31.44], [-0.03, 3.68, 31.51], [-0.78, 2.44, 29.54], [-1.63, 4.83, 29.4], [-2.54, 3.93, 27.3], [0.09, 3.45, 27.38], [-4.03, 4.84, 37.49], [1.57, 2.46, 37.65], [0.77, 1.27, 35.52], [-3.23, 6.02, 35.57], [-4.03, 4.84, 33.55], [1.57, 2.46, 33.54], [0.77, 1.28, 31.57], [-3.23, 6.0, 31.51], [-3.99, 4.85, 29.37], [1.58, 2.47, 29.56], [-5.72, 5.75, 27.64], [-3.35, 6.25, 27.39]], "largest_force_eV_per_A": 0.028}, "notes_on_the_results": {"warnings": ["The Fermi level has reached r²SCAN's own conduction band, whose carriers hold it back, so the barriers are less sure. The edges are read just behind the relaxed atoms.", "A negative barrier's size isn't reliable, since the edges were corrected after the charge had settled, and the k-mesh misses the band's extremum. It means that there is little or no barrier, and that the other is about the gap.", "The joined cell has rearranged, moving an atom of O in SnO₂ by 1.8 Å, and another search could end elsewhere.", "The crystals have begun to react or mix, and the values include that. These atoms have lost at least half of their shortest bonds to their own crystal, and are bonded to the other: 3 O of SnO₂ (from Sn to Al)."]}, "run_times": ["structure search with the learned potential PET-MAD and D3 (120 atoms): 250 s on 16 vCPUs (Intel Xeon).", "r²SCAN+rVV10 potentials and edges of a bulk crystal in our DFT code (6 atoms): 6 s on 16 vCPUs (Intel Xeon).", "HSE06 band edges of a bulk crystal in our DFT code (6 atoms): 5 s on 16 vCPUs (AMD EPYC).", "r²SCAN+rVV10 relaxation of a slab in our DFT code, 3 runs (48 to 120 atoms): 46 to 257 s each on 16 vCPUs (AMD EPYC).", "r²SCAN+rVV10 single point of a slab in our DFT code, 3 runs (48 to 120 atoms): 28 to 304 s each on 16 vCPUs (AMD EPYC, Intel Xeon)."]}